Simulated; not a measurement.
{"series": "Adsorption of the methylaluminium chlorides on a free monolayer of MoS₂, with one top S in 16 missing", "what_changes": "the number of Cl", "about": "These values are gathered from the members' own records, and the series may have further members that aren't given here. A pair of members is compared in the methods that have both. The methods disagree on it if two put it in opposite orders, each by more than any stated margin, and it's otherwise too close to tell if one is within that margin. Signs are counted likewise. A percentage is null where the mean size is within the margin. Agreement between methods doesn't show that they're right.", "quantities": [{"quantity": "adsorption energy, in eV", "methods_and_checks": ["Plane-wave PAW DFT, with one adsorbate in a periodic slab's cell. A learned potential proposed the poses, r²SCAN+rVV10 relaxed the best, and the other functionals took its lowest structure, which they relaxed again on metals and left as it was elsewhere, so another form may be lower in them. Each value is for the lowest structure found in which the adsorbate stays whole, counted from the clean slab and the free adsorbate, and is negative for binding. A member that reacted in every start, or in effect in its lowest structure, is missing. Reactions weren't searched for and no barrier was calculated, so a member with no remark on a lower product may be only metastable too. Members can also differ in their cell, as each one's coverage shows, and unlike surfaces in their slab's thickness and in how fully they're ended."], "members": [{"member": "AlMe3", "note": "0.7 per nm²; Al partly bonded to the surface's S at 2.68 Å; counted from the monomer, though its vapour can be largely dimers; its class is unchecked against measurements", "r²SCAN+rVV10": -0.65, "rev-vdW-DF2": -0.6, "RPBE-D3": -0.7, "HSE06-D3": -0.89, "ωB97M-V": -0.72}, {"member": "AlMe2Cl", "note": "0.7 per nm²; Al bonded to the surface's S at 2.63 Å; counted from the monomer, though its vapour can be largely dimers; its class is unchecked against measurements", "r²SCAN+rVV10": -0.71, "rev-vdW-DF2": -0.65, "RPBE-D3": -0.75, "HSE06-D3": -0.97, "ωB97M-V": -0.77}, {"member": "AlCl3", "note": "0.7 per nm²; Al bonded to the surface's S at 2.50 Å; counted from the monomer, though its vapour can be largely dimers; its class is unchecked against measurements", "r²SCAN+rVV10": -0.86, "rev-vdW-DF2": -0.79, "RPBE-D3": -0.91, "HSE06-D3": -1.19, "ωB97M-V": -0.92}], "agreement": {"margin": 0.05, "all methods": {"on_each_member's_sign": {"agree": 3, "disagree": 0}, "on_each_pair's_order": {"agree": 2, "disagree": 0, "too_close_to_tell": 1}}, "rev-vdW-DF2 against r²SCAN+rVV10": {"on_each_member's_sign": {"agree": 3, "disagree": 0}, "on_each_pair's_order": {"agree": 2, "disagree": 0, "too_close_to_tell": 1}, "mean_difference": 0.06, "mean_absolute_difference_as_percent_of_the_mean_size": 8.1, "mean_absolute_difference_in_changes_between_members_as_percent_of_their_mean_size": 9.5}, "RPBE-D3 against r²SCAN+rVV10": {"on_each_member's_sign": {"agree": 3, "disagree": 0}, "on_each_pair's_order": {"agree": 2, "disagree": 0, "too_close_to_tell": 1}, "mean_difference": -0.0467, "mean_absolute_difference_as_percent_of_the_mean_size": 6.3, "mean_absolute_difference_in_changes_between_members_as_percent_of_their_mean_size": 4.8}, "HSE06-D3 against r²SCAN+rVV10": {"on_each_member's_sign": {"agree": 3, "disagree": 0}, "on_each_pair's_order": {"agree": 3, "disagree": 0}, "mean_difference": -0.277, "mean_absolute_difference_as_percent_of_the_mean_size": 37.4, "mean_absolute_difference_in_changes_between_members_as_percent_of_their_mean_size": 42.9}, "ωB97M-V against r²SCAN+rVV10": {"on_each_member's_sign": {"agree": 3, "disagree": 0}, "on_each_pair's_order": {"agree": 2, "disagree": 0, "too_close_to_tell": 1}, "mean_difference": -0.0633, "mean_absolute_difference_as_percent_of_the_mean_size": 8.6, "mean_absolute_difference_in_changes_between_members_as_percent_of_their_mean_size": 4.8}}}]}